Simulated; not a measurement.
{"series": "Clusters of 5 atoms on bare TiC(100)", "what_changes": "the metal", "about": "These values are gathered from the members' own records, and the series may have further members that aren't given here. A pair of members is compared in the methods that have both. The methods disagree on it if two put it in opposite orders, each by more than any stated margin, and it's otherwise too close to tell if one is within that margin. Signs are counted likewise. A percentage is null where the mean size is within the margin. Agreement between methods doesn't show that they're right.", "quantities": [{"quantity": "heaped less flat, for the whole cluster (positive if flat is lower), in eV", "methods_and_checks": ["Slab DFT in our DFT code, on the lowest flat and heaped clusters that a search with learned potentials and DFT found. Each semilocal method relaxed those, and any hybrid's or VASP's values are single points. A positive binding is a gain. One that breaks or much stretches a bond of the slab counts as reacted, and is used only where no other was found, or where most clusters react. A cluster is heaped if an atom sits on top of others, or stands over 1.2 Å above one and clearly further from the slab, so an upright one counts. Any other is called flat, and can be tilted, puckered or even three-dimensional. Either may be a saddle. This method missed our own marks against measurements. In r²SCAN+rVV10, dimers' binding on metals had a median error of 47% (0.09 eV; always guessing the measured median gives 34%), too strong in 6 of 14, with the right sign in 10 of 11 changes over 0.1 eV. Lone atoms' binding, nearly all on metals, had a median error of 26% (0.53 eV; always guessing the measured median gives 15%), too strong in 21 of 26, with the right sign in 48 of 62 changes over 0.1 eV. Whether the flat cluster of six is the lower gave the observed wetting in 50 of 59 pairs, and wrongly said 'wets' in 9 and 'does not wet' in 0, while guessing that metals alone are wetted gets 50. No nitride, silica or passivated face was among these. The search can miss a form's lowest cluster, and the slab, its mesh or a sheet's cell can be too small. A search of twice the effort from another seed, on 25 random pairs whose surface mostly stays intact, ended over 0.1 eV lower for 8 of 129 structures and as much higher for 1 (by at most 1.2 eV, or 11% of that one's binding against free atoms). It found 6 forms that the first hadn't, and missed 3. With a denser mesh (and a metal one layer thicker) or a wider sheet, the binding per atom of 12 clusters of four against free atoms moved by at most 0.09 eV (2%). Heaped less flat moved by at most 0.11 eV (10% of its mean size), but for one case whose new search missed the lowest heap, by 2.0 eV."], "members": [{"member": "Ag", "r²SCAN+rVV10": -0.14, "RPBE": -0.17, "PBEsol": -0.19}, {"member": "Al", "note": "Its own record lists doubts.", "r²SCAN+rVV10": 0.82, "RPBE": 0.65, "PBEsol": 0.86}, {"member": "Au", "r²SCAN+rVV10": -0.49, "RPBE": -1.03, "PBEsol": -0.43}, {"member": "Bi", "note": "Its own record lists doubts.", "r²SCAN+rVV10": 1.16, "RPBE": 0.93, "PBEsol": 1.19}, {"member": "Co", "note": "Its own record lists doubts.", "r²SCAN+rVV10": -0.12, "RPBE": -0.46}, {"member": "Cu", "r²SCAN+rVV10": -0.12, "RPBE": -0.27, "PBEsol": -0.09}, {"member": "Fe", "r²SCAN+rVV10": -0.29, "RPBE": -0.59}, {"member": "In", "note": "Its own record lists doubts.", "r²SCAN+rVV10": 0.48, "RPBE": 0.32, "PBEsol": 0.38}, {"member": "Ir", "note": "A reacted structure lies 0.4 eV lower in r²SCAN+rVV10. Its own record lists doubts.", "r²SCAN+rVV10": 0.33, "RPBE": 0.15, "PBEsol": 0.37}, {"member": "Mg", "note": "Its own record lists doubts.", "r²SCAN+rVV10": 0.29, "RPBE": 0.12, "PBEsol": 0.24}, {"member": "Mn", "r²SCAN+rVV10": 0.24, "RPBE": -0.13, "PBEsol": -0.28}, {"member": "Mo", "note": "Its own record lists doubts.", "r²SCAN+rVV10": -0.12, "RPBE": -0.38, "PBEsol": -0.23}, {"member": "Nb", "note": "Its own record lists doubts.", "r²SCAN+rVV10": 0.55, "RPBE": 0.56, "PBEsol": 0.58}, {"member": "Ni", "note": "Its own record lists doubts.", "r²SCAN+rVV10": -0.28, "RPBE": -0.4}, {"member": "Pd", "note": "Its own record lists doubts.", "r²SCAN+rVV10": 0.21, "RPBE": 0.08, "PBEsol": 0.07}, {"member": "Pt", "note": "Its own record lists doubts.", "r²SCAN+rVV10": -0.52, "RPBE": -0.65, "PBEsol": -0.51}, {"member": "Re", "r²SCAN+rVV10": -0.03, "RPBE": -0.07, "PBEsol": 0.04}, {"member": "Rh", "note": "Its own record lists doubts.", "r²SCAN+rVV10": 0.48, "RPBE": 0.45, "PBEsol": 0.58}, {"member": "Ru", "note": "Its own record lists doubts.", "r²SCAN+rVV10": 0.5, "PBEsol": 0.64}, {"member": "Sb", "r²SCAN+rVV10": 1.21, "RPBE": 0.91, "PBEsol": 1.18}, {"member": "Sn", "note": "Its own record lists doubts.", "r²SCAN+rVV10": 1.25, "RPBE": 0.94, "PBEsol": 1.19}, {"member": "Ta", "note": "Its own record lists doubts.", "r²SCAN+rVV10": 0.26, "RPBE": 0.07, "PBEsol": 0.32}, {"member": "Ti", "note": "A reacted structure lies 0.3 eV lower in r²SCAN+rVV10. Its own record lists doubts.", "r²SCAN+rVV10": 0.7, "RPBE": 0.81, "PBEsol": 0.78}, {"member": "W", "note": "Its own record lists doubts.", "r²SCAN+rVV10": -0.68, "RPBE": -0.83, "PBEsol": -0.74}, {"member": "Zn", "r²SCAN+rVV10": -0.2, "RPBE": -0.2, "PBEsol": -0.09}], "agreement": {"margin": 0.05, "RPBE against r²SCAN+rVV10": {"on_each_member's_sign": {"agree": 22, "disagree": 1, "too_close_to_tell": 1}, "on_each_pair's_order": {"agree": 247, "disagree": 7, "too_close_to_tell": 22}, "mean_difference": -0.174, "mean_absolute_difference_as_percent_of_the_mean_size": 40.3, "mean_absolute_difference_in_changes_between_members_as_percent_of_their_mean_size": 25.7}, "PBEsol against r²SCAN+rVV10": {"on_each_member's_sign": {"agree": 20, "disagree": 1, "too_close_to_tell": 1}, "on_each_pair's_order": {"agree": 202, "disagree": 6, "too_close_to_tell": 23}, "mean_difference": -0.0145, "mean_absolute_difference_as_percent_of_the_mean_size": 17.8, "mean_absolute_difference_in_changes_between_members_as_percent_of_their_mean_size": 20.5}}}, {"quantity": "binding per atom, against lone adatoms, in eV", "methods_and_checks": ["Slab DFT in our DFT code, on the lowest flat and heaped clusters that a search with learned potentials and DFT found. Each semilocal method relaxed those, and any hybrid's or VASP's values are single points. A positive binding is a gain. One that breaks or much stretches a bond of the slab counts as reacted, and is used only where no other was found, or where most clusters react. A cluster is heaped if an atom sits on top of others, or stands over 1.2 Å above one and clearly further from the slab, so an upright one counts. Any other is called flat, and can be tilted, puckered or even three-dimensional. Either may be a saddle. This method missed our own marks against measurements. In r²SCAN+rVV10, dimers' binding on metals had a median error of 47% (0.09 eV; always guessing the measured median gives 34%), too strong in 6 of 14, with the right sign in 10 of 11 changes over 0.1 eV. Lone atoms' binding, nearly all on metals, had a median error of 26% (0.53 eV; always guessing the measured median gives 15%), too strong in 21 of 26, with the right sign in 48 of 62 changes over 0.1 eV. Whether the flat cluster of six is the lower gave the observed wetting in 50 of 59 pairs, and wrongly said 'wets' in 9 and 'does not wet' in 0, while guessing that metals alone are wetted gets 50. No nitride, silica or passivated face was among these. The search can miss a form's lowest cluster, and the slab, its mesh or a sheet's cell can be too small. A search of twice the effort from another seed, on 25 random pairs whose surface mostly stays intact, ended over 0.1 eV lower for 8 of 129 structures and as much higher for 1 (by at most 1.2 eV, or 11% of that one's binding against free atoms). It found 6 forms that the first hadn't, and missed 3. With a denser mesh (and a metal one layer thicker) or a wider sheet, the binding per atom of 12 clusters of four against free atoms moved by at most 0.09 eV (2%). Heaped less flat moved by at most 0.11 eV (10% of its mean size), but for one case whose new search missed the lowest heap, by 2.0 eV."], "members": [{"member": "Ag", "r²SCAN+rVV10": 0.59, "RPBE": 0.48, "PBEsol": 0.61}, {"member": "Al", "note": "Its own record lists doubts.", "r²SCAN+rVV10": 0.84, "RPBE": 0.76, "PBEsol": 0.88}, {"member": "Au", "r²SCAN+rVV10": 0.73, "RPBE": 0.68, "PBEsol": 0.73}, {"member": "Bi", "note": "Its own record lists doubts.", "r²SCAN+rVV10": 0.55, "RPBE": 0.54, "PBEsol": 0.55}, {"member": "Co", "note": "Its own record lists doubts.", "r²SCAN+rVV10": 0.9, "RPBE": 0.88}, {"member": "Cu", "r²SCAN+rVV10": 0.73, "RPBE": 0.64, "PBEsol": 0.74}, {"member": "Fe", "r²SCAN+rVV10": 0.79, "RPBE": 0.81}, {"member": "In", "note": "Its own record lists doubts.", "r²SCAN+rVV10": 0.41, "RPBE": 0.28, "PBEsol": 0.46}, {"member": "Ir", "note": "A reacted structure lies 0.4 eV lower in r²SCAN+rVV10. Its own record lists doubts.", "r²SCAN+rVV10": 1.03, "RPBE": 0.91, "PBEsol": 1.02}, {"member": "Mg", "note": "Its own record lists doubts.", "r²SCAN+rVV10": 0.51, "RPBE": 0.58, "PBEsol": 0.61}, {"member": "Mn", "r²SCAN+rVV10": 0.91, "RPBE": 0.93, "PBEsol": 1.05}, {"member": "Mo", "note": "Its own record lists doubts.", "r²SCAN+rVV10": 1.06, "RPBE": 1.07, "PBEsol": 1.13}, {"member": "Nb", "note": "Its own record lists doubts.", "r²SCAN+rVV10": 0.97, "RPBE": 0.94, "PBEsol": 1.06}, {"member": "Ni", "note": "Its own record lists doubts.", "r²SCAN+rVV10": 0.72, "RPBE": 0.67}, {"member": "Pd", "note": "Its own record lists doubts.", "r²SCAN+rVV10": 0.42, "RPBE": 0.29, "PBEsol": 0.45}, {"member": "Pt", "note": "Its own record lists doubts.", "r²SCAN+rVV10": 0.65, "RPBE": 0.54, "PBEsol": 0.74}, {"member": "Re", "r²SCAN+rVV10": 1.36, "RPBE": 1.3, "PBEsol": 1.38}, {"member": "Rh", "note": "Its own record lists doubts.", "r²SCAN+rVV10": 0.64, "RPBE": 0.57, "PBEsol": 0.65}, {"member": "Ru", "note": "Its own record lists doubts.", "r²SCAN+rVV10": 0.9, "RPBE": 0.93, "PBEsol": 1.04}, {"member": "Sb", "r²SCAN+rVV10": 0.54, "RPBE": 0.49, "PBEsol": 0.53}, {"member": "Sn", "note": "Its own record lists doubts.", "r²SCAN+rVV10": 0.97, "RPBE": 0.86, "PBEsol": 0.94}, {"member": "Ta", "note": "Its own record lists doubts.", "r²SCAN+rVV10": 0.97, "RPBE": 0.94, "PBEsol": 1.04}, {"member": "Ti", "note": "A reacted structure lies 0.3 eV lower in r²SCAN+rVV10. Its own record lists doubts.", "r²SCAN+rVV10": 0.4, "RPBE": 0.52, "PBEsol": 0.58}, {"member": "W", "note": "Its own record lists doubts.", "r²SCAN+rVV10": 1.19, "RPBE": 1.2, "PBEsol": 1.26}, {"member": "Zn", "r²SCAN+rVV10": 0.89, "RPBE": 0.37, "PBEsol": 0.85}], "agreement": {"margin": 0.04, "RPBE against r²SCAN+rVV10": {"on_each_member's_sign": {"agree": 25, "disagree": 0}, "on_each_pair's_order": {"agree": 244, "disagree": 16, "too_close_to_tell": 40}, "mean_difference": -0.0596, "mean_absolute_difference_as_percent_of_the_mean_size": 10.4, "mean_absolute_difference_in_changes_between_members_as_percent_of_their_mean_size": 37.4}, "PBEsol against r²SCAN+rVV10": {"on_each_member's_sign": {"agree": 22, "disagree": 0}, "on_each_pair's_order": {"agree": 195, "disagree": 3, "too_close_to_tell": 33}, "mean_difference": 0.0473, "mean_absolute_difference_as_percent_of_the_mean_size": 7.1, "mean_absolute_difference_in_changes_between_members_as_percent_of_their_mean_size": 21.9}}}, {"quantity": "energy per atom over the bulk metal, in eV", "methods_and_checks": ["Slab DFT in our DFT code, on the lowest flat and heaped clusters that a search with learned potentials and DFT found. Each semilocal method relaxed those, and any hybrid's or VASP's values are single points. A positive binding is a gain. One that breaks or much stretches a bond of the slab counts as reacted, and is used only where no other was found, or where most clusters react. A cluster is heaped if an atom sits on top of others, or stands over 1.2 Å above one and clearly further from the slab, so an upright one counts. Any other is called flat, and can be tilted, puckered or even three-dimensional. Either may be a saddle. This method missed our own marks against measurements. In r²SCAN+rVV10, dimers' binding on metals had a median error of 47% (0.09 eV; always guessing the measured median gives 34%), too strong in 6 of 14, with the right sign in 10 of 11 changes over 0.1 eV. Lone atoms' binding, nearly all on metals, had a median error of 26% (0.53 eV; always guessing the measured median gives 15%), too strong in 21 of 26, with the right sign in 48 of 62 changes over 0.1 eV. Whether the flat cluster of six is the lower gave the observed wetting in 50 of 59 pairs, and wrongly said 'wets' in 9 and 'does not wet' in 0, while guessing that metals alone are wetted gets 50. No nitride, silica or passivated face was among these. The search can miss a form's lowest cluster, and the slab, its mesh or a sheet's cell can be too small. A search of twice the effort from another seed, on 25 random pairs whose surface mostly stays intact, ended over 0.1 eV lower for 8 of 129 structures and as much higher for 1 (by at most 1.2 eV, or 11% of that one's binding against free atoms). It found 6 forms that the first hadn't, and missed 3. With a denser mesh (and a metal one layer thicker) or a wider sheet, the binding per atom of 12 clusters of four against free atoms moved by at most 0.09 eV (2%). Heaped less flat moved by at most 0.11 eV (10% of its mean size), but for one case whose new search missed the lowest heap, by 2.0 eV."], "members": [{"member": "Ag", "r²SCAN+rVV10": 0.76, "RPBE": 0.51, "PBEsol": 0.67}, {"member": "Al", "note": "Its own record lists doubts.", "r²SCAN+rVV10": 0.02, "RPBE": 0.14, "PBEsol": 0.03}, {"member": "Au", "r²SCAN+rVV10": 0.65, "RPBE": 0.25, "PBEsol": 0.56}, {"member": "Co", "note": "Its own record lists doubts.", "r²SCAN+rVV10": 1.03, "RPBE": 0.9}, {"member": "Cu", "r²SCAN+rVV10": 0.79, "RPBE": 0.6, "PBEsol": 0.71}, {"member": "Fe", "r²SCAN+rVV10": 1.05, "RPBE": 0.87}, {"member": "Ir", "note": "A reacted structure lies 0.4 eV lower in r²SCAN+rVV10. Its own record lists doubts.", "r²SCAN+rVV10": 1.48, "RPBE": 1.24, "PBEsol": 1.4}, {"member": "Mg", "note": "Its own record lists doubts.", "r²SCAN+rVV10": 0.14, "RPBE": 0.29, "PBEsol": 0.13}, {"member": "Mo", "note": "Its own record lists doubts.", "r²SCAN+rVV10": 1.63, "RPBE": 1.42, "PBEsol": 1.55}, {"member": "Nb", "note": "Its own record lists doubts.", "r²SCAN+rVV10": 1.25, "RPBE": 1.18, "PBEsol": 1.22}, {"member": "Ni", "note": "Its own record lists doubts.", "r²SCAN+rVV10": 0.87, "RPBE": 0.63}, {"member": "Pd", "note": "Its own record lists doubts.", "r²SCAN+rVV10": 0.5, "RPBE": 0.26, "PBEsol": 0.41}, {"member": "Pt", "note": "Its own record lists doubts.", "r²SCAN+rVV10": 0.61, "RPBE": 0.35, "PBEsol": 0.54}, {"member": "Re", "r²SCAN+rVV10": 1.96, "RPBE": 1.76, "PBEsol": 1.89}, {"member": "Rh", "note": "Its own record lists doubts.", "r²SCAN+rVV10": 0.99, "RPBE": 0.77, "PBEsol": 0.96}, {"member": "Ru", "note": "Its own record lists doubts.", "r²SCAN+rVV10": 1.47, "RPBE": 1.29, "PBEsol": 1.46}, {"member": "Ta", "note": "Its own record lists doubts.", "r²SCAN+rVV10": 1.64, "RPBE": 1.52, "PBEsol": 1.54}, {"member": "Ti", "note": "A reacted structure lies 0.3 eV lower in r²SCAN+rVV10. Its own record lists doubts.", "r²SCAN+rVV10": 0.69, "RPBE": 0.72, "PBEsol": 0.7}, {"member": "W", "note": "Its own record lists doubts.", "r²SCAN+rVV10": 2.13, "RPBE": 1.87, "PBEsol": 1.97}, {"member": "Zn", "r²SCAN+rVV10": 0.38, "RPBE": 0.33, "PBEsol": 0.35}], "agreement": {"margin": 0.04, "RPBE against r²SCAN+rVV10": {"on_each_member's_sign": {"agree": 19, "disagree": 0, "too_close_to_tell": 1}, "on_each_pair's_order": {"agree": 172, "disagree": 5, "too_close_to_tell": 13}, "mean_difference": -0.157, "mean_absolute_difference_as_percent_of_the_mean_size": 18.7, "mean_absolute_difference_in_changes_between_members_as_percent_of_their_mean_size": 21.8}, "PBEsol against r²SCAN+rVV10": {"on_each_member's_sign": {"agree": 16, "disagree": 0, "too_close_to_tell": 1}, "on_each_pair's_order": {"agree": 129, "disagree": 0, "too_close_to_tell": 7}, "mean_difference": -0.0588, "mean_absolute_difference_as_percent_of_the_mean_size": 6.1, "mean_absolute_difference_in_changes_between_members_as_percent_of_their_mean_size": 7.0}}}]}